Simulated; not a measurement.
{"formula": "Ni6GaGe", "space_group": "Fm-3m", "property": "plasma frequency and Fermi velocity", "method": {"name": "r²SCAN", "program": "The DFT code and BoltzTraP2 26.3.1", "known_error": "In our tests on 28 metals, its plasma frequencies missed the measured ones by 13% in the median and were mostly too high, most of all in the magnets Fe and FeSn, at 1.7 and 2.6 times the measured."}, "notes": ["BoltzTraP2 interpolated the bands from 84 irreducible k-points. The sums over the Fermi surface are at 300 K, without spin–orbit coupling. The plasma frequency is Drude's, unscreened. All electrons are taken to have one mean free path λ, which isn't calculated. Correlations that make electrons heavier are left out.", "These are the figures of the magnetic order that is given, and can change much with that order."], "caution": "The crystal's structure or ground state is in some doubt; see the notes after the results.", "values": {"plasma_frequency_eV": 2.83, "rms_fermi_velocity_1e5_m_per_s": 2.27, "resistivity_times_mean_free_path_1e-16_ohm_m2": 17.1, "spin_polarisation_of_current_percent": 12}, "structure": {"cell": {"a": 7.07}, "sites": [["Ni", "24d", 0, 0.25, 0.25], ["Ga", "4a", 0, 0, 0], ["Ge", "4b", 0.5, 0.5, 0.5]], "relaxed_in": "r²SCAN", "starting_structure": "a guess, made by putting other elements into another crystal's structure, and relaxing or resizing it with learned potentials"}, "ground_state": {"method": "r²SCAN", "program": "dft", "energy_above_hull_meV_per_atom": 1, "magnetic_order": "ferromagnetic"}, "notes_on_the_results": {"notes": ["The mean plasma frequency is 2.11 eV for the majority spin and 1.88 eV for the minority spin, which add in squares. In these sums the two spins have 0.09 and 0.57 states per eV and atom, with root-mean-square velocities of 4.53 and 1.62 × 10⁵ m/s. With one relaxation time, the current's spin polarisation is 12%, in favour of the majority spin.", "The remaining notes are on the crystal's structure and ground state.", "DFT often gives a metal weak moments that the real one lacks, so this one's may not be real."]}, "run_times": {"this_property": ["r²SCAN single point with band energies, 2 runs (8 atoms, 1,024 k-points, spin-polarised): 26 s (bands at 45 k-points) and 33 s (bands at 84 k-points) on 4 vCPUs (Intel Xeon).", "r²SCAN single point with band energies (8 atoms, 1,024 k-points, bands at 320 k-points, spin-polarised): 15 s on 16 vCPUs (Intel Xeon).", "BoltzTraP2, band interpolation and Boltzmann transport, 2 runs (8 atoms, 18 bands): 8 s (45 irreducible k-points) and 10 s (84 irreducible k-points) on 4 vCPUs (Intel Xeon).", "Together these used 9.1 vCPU-minutes."]}}